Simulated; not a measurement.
{"property": "cleavage", "host": "LiNbO3", "host_structure": "LiNbO3-type", "plane": "(1 0 -1 1)", "series": ["The cleavage of LiNbO3-type LiNbO3", "The cleavage of LiNbO3-type crystals on (1 0 -1 1)"], "definition": "The work of separation is the energy to part the crystal at a cut, per unit area, and so is the sum of the two new faces' energies. The rigid one moves the two sides apart with no atom relaxed, and the traction is its slope with the opening. The cut is the one with the lowest relaxed work that was found in the plane's own cell, and the lowest work also counts any wider cell that was searched. Griffith's toughness is the stress intensity at which a sharp mode-I crack on this plane releases the lowest work, by anisotropic elasticity in plane strain. It is given as a range over the directions of the crack's front. It leaves out lattice trapping and plastic flow, so a ductile metal's real toughness is far higher. The z axis is the plane's normal, so a slab's upper face is (1 0 -1 1).", "method": "r²SCAN in VASP 6.6.1 (a patched build), on 40 atoms that are 16.9 Å thick, in a cell of 5.14 × 5.50 Å at 62°, with about 12.5 Å of vacuum once they're apart. The learned potential PET-MAD ranked 21 cuts of the plane's own cell, and searched the lowest for other forms, in 210 relaxations from shakes and bursts of heat. It searched 3 doubled cells likewise, for reconstructions and stepped cuts, in 4314 more. r²SCAN then relaxed the starts that are listed, and every value and structure here is DFT's. No atom was added or removed, and a reconstruction of a longer period would be missed. Forms in which N or O pairs as in a molecule were left out, where there was any other. Proposed forms in which a layer peels off were left out, since in a metastable crystal they begin another phase. So were clean faces on which the search's heat or hard shakes had put an atom on another element's site, or sunk one metal below another, which takes diffusion. The slab's middle, with 11 of its atoms, was held as in the crystal. The rest was relaxed on 8 k-points, and the energy is on 25 k-points, with Gaussian smearing of 0.07 eV and, where its faces differ, a dipole correction. A relaxation had that only if the slab has a gap and its two vacuum levels differ by over 1 eV. The closed cell has the same points in the plane, and its cut was opened by lengthening its third vector. All values are from plane waves to 600 eV and the PAW datasets Li_sv_GW, Nb_sv_GW and O_GW_new. Stresses were corrected for the basis's Pulay stress. Moments, parallel on each face, were tried on the atoms that lose bonds, in the rigid cut and in any low slab with a gap under 0.6 eV. A magnetic state is given if it's over 4 meV lower, so where moments are just setting in, a traction can be too high by a few per cent of the peak. PBEsol and r²SCAN+rVV10 repeated the key energies, and the traction at r²SCAN's peak, as single points on its structures, strained to their own lattices, but for r²SCAN+rVV10, which is on r²SCAN's. HSE06 repeated the relaxed work on the unstrained structures and 9 k-points, with r²SCAN's change to the finer mesh added. The other functionals had the starting moments of r²SCAN's magnetic states, and tried no others. Bader's charges are from critic2. Neighbours are listed out to 2.29 Å, or to 1.22 times the nearest one's distance if that is more, and gaps are those on the k-mesh. There is no spin–orbit coupling, zero-point motion or temperature.", "known_errors": "On the cases calculated so far, the main method missed its check against published measurements, most of them taken from abstracts or at second hand: Griffith's toughness was off by 31% (0.18 MPa√m) at the median of 37 measured planes of brittle crystals, and too low in 25, and the order was right in 92% of the pairs whose measurements differ by over 30%. The plane of lowest toughness was one that is seen to cleave most readily in 36 of 47 crystals. In a sample of planes, a finer k-mesh or a thicker slab moved the work by under 1%, but by 3% where a face reconstructs deeply. Single points in a second code, our DFT code, on the same structures gave most works within 2%, and all within about 4%. With dispersion a slab still attracts its images: twice the vacuum raised such functionals' works by up to 0.013 J/m², which is 3% of a layered crystal's. A harder search of the wider cells was then added wherever a wider form competes, except in metallic elements, but such a plane may have a still lower one. The traction is that of the cut of the lowest rigid work, and on the learned potential another cut's peak is over 10% lower in 4% of planes.", "doubts": ["The cut's two faces differ, and charge or a field can pass between them through so thin a slab. The work may then depend on its thickness.", "Some of these results are doubtful; see the notes after them."], "rigid_work_of_separation_J_per_m2": {"r2SCAN": 4.66, "PBEsol": 4.38, "r2SCAN+rVV10": 5.07}, "relaxed_work_of_separation_J_per_m2": {"r2SCAN": 2.64, "PBEsol": 2.44, "r2SCAN+rVV10": 3.06, "HSE06": 2.27}, "relaxed_work_of_separation_in_a_wider_cell_J_per_m2": {"r2SCAN": 2.18, "PBEsol": 1.997, "r2SCAN+rVV10": 2.6, "HSE06": 1.841}, "agreement_on_the_lowest_work": "The methods span 0.759 J/m², or 35% of their mean size.", "peak_traction_GPa": {"r2SCAN": 27.2, "PBEsol": 26.0, "r2SCAN+rVV10": 28.5}, "agreement_on_the_traction": "The methods span 2.5 GPa, or 9% of their mean size.", "opening_at_the_peak_r2SCAN_ang": 0.66, "Griffith_toughness_r2SCAN_MPa_sqrt_m": [0.63, 0.64], "stiffness_along_the_normal_r2SCAN_GPa": 219, "cut": {"bonds_broken_in_the_cell": "3 Li–O of 2.05 Å, 3 Nb–O of 2.13 Å, 2 Li–O of 2.24 Å", "outermost_atoms": "1 O on both faces", "shape": "the sides interlock by 0.60 Å", "bonds_broken_per_nm2": 32.1, "rigid_work_per_broken_bond_r2SCAN_eV": 0.91}, "perfect_crystal_r2SCAN": {"space_group": "R3c (161)", "conventional_cell_to_which_the_indices_refer": {"a_ang": 5.136, "c_ang": 13.883, "gamma": 120.0}, "gap_eV": 4.0, "atoms": [{"element": "O", "neighbours_ang": "1 Nb at 1.879, 1 Li at 2.049, 1 Nb at 2.135, 1 Li at 2.238", "bader_charge_e": -1.25}, {"element": "Li", "neighbours_ang": "3 O at 2.049, 3 O at 2.238", "bader_charge_e": 0.91}, {"element": "Nb", "neighbours_ang": "3 O at 1.879, 3 O at 2.135", "bader_charge_e": 2.85}]}, "rigid_opening_r2SCAN": {"columns": ["opening_ang", "energy_J_per_m2", "traction_GPa", "gap_eV"], "rows": ["0 | 0.0 | -0.01 | 4.0", "0.15 | 0.104 | 12.9 | 3.89", "0.3 | 0.363 | 21.1 | 3.62", "0.45 | 0.714 | 25.3 | 3.34", "0.6 | 1.109 | 27.1 | 3.09", "0.66 | 1.272 | 27.2 | 3.01", "0.8 | 1.65 | 26.6 | 2.86", "1.05 | 2.284 | 23.7 | 2.67", "1.4 | 3.024 | 18.4 | 2.46", "1.9 | 3.757 | 11.3 | 2.08", "2.6 | 4.29 | 4.89 | 1.73", "3.6 | 4.556 | 1.33 | 1.4", "apart | 4.66 | – | 0.56"]}, "starts_on_the_coarser_mesh_r2SCAN": [{"start": "the rigid cut", "cut": {"bonds_broken_in_the_cell": "2 Nb–O of 1.88 Å, 3 Li–O of 2.05 Å, 1 Nb–O of 2.13 Å, 2 Li–O of 2.24 Å", "outermost_atoms": "1 O on both faces", "shape": "the sides interlock by 1.08 Å"}, "work_J_per_m2": 2.75, "ended": "with atoms on other sites"}, {"start": "the rigid cut", "cut": {"bonds_broken_in_the_cell": "2 Nb–O of 1.88 Å, 1 Li–O of 2.05 Å, 3 Nb–O of 2.13 Å, 4 Li–O of 2.24 Å", "outermost_atoms": "1 O on both faces", "shape": "the sides interlock by 1.64 Å"}, "work_J_per_m2": 2.76, "ended": "with atoms on other sites"}, {"start": "the rigid cut", "work_J_per_m2": 2.7}, {"start": "another start's end, with its atoms renumbered", "work_J_per_m2": 2.74}, {"start": "another start's end, with its atoms renumbered", "work_J_per_m2": 2.77}, {"start": "the potential's lowest", "work_J_per_m2": 2.64, "ended": "as the one given"}, {"start": "the potential's lowest", "work_J_per_m2": 2.68}, {"start": "a shake of the best", "work_J_per_m2": 2.64}, {"start": "the potential's lowest", "cells": 2, "cut": "another, which is stepped", "work_J_per_m2": 2.18, "ended": "as the one given"}, {"start": "the potential's lowest", "cells": 2, "cut": "another, which is stepped", "work_J_per_m2": 2.39}, {"start": "a shake of the best", "cells": 2, "cut": "another, which is stepped", "work_J_per_m2": 2.17}], "relaxed_slab_r2SCAN": {"slab_gap_eV": 3.23, "ionisation_energy_of_the_highest_filled_level_which_may_be_a_surface_state_eV": {"upper_face": 6.81, "lower_face": 8.98}, "outermost_atoms_of_the_upper_face": [{"element": "O", "depth_ang": 0.0, "moved_outwards_ang": -0.5, "moved_sideways_ang": 1.87, "neighbours_ang": "1 Nb at 1.788, 1 Li at 1.835, 1 Li at 2.015", "bader_charge_e": -1.19}, {"element": "Li", "depth_ang": 0.26, "moved_outwards_ang": -0.42, "moved_sideways_ang": 1.51, "neighbours_ang": "1 O at 1.835, 1 O at 1.854, 1 O at 1.878", "bader_charge_e": 0.9}, {"element": "O", "depth_ang": 0.39, "moved_outwards_ang": 0.19, "moved_sideways_ang": 1.15, "neighbours_ang": "1 Li at 1.803, 1 Nb at 1.813, 1 Li at 1.854", "bader_charge_e": -1.25}, {"element": "Li", "depth_ang": 0.54, "moved_outwards_ang": 1.43, "moved_sideways_ang": 1.29, "neighbours_ang": "1 O at 1.803, 1 O at 1.947, 1 O at 2.015", "bader_charge_e": 0.9}, {"element": "Nb", "depth_ang": 1.31, "moved_outwards_ang": -0.27, "moved_sideways_ang": 1.35, "neighbours_ang": "1 O at 1.788, 1 O at 1.813, 1 O at 1.980, 1 O at 2.046, 1 O at 2.162", "bader_charge_e": 2.74}], "outermost_atoms_of_the_lower_face": [{"element": "O", "depth_ang": 0.0, "moved_outwards_ang": 0.14, "moved_sideways_ang": 1.52, "neighbours_ang": "1 Nb at 1.710", "bader_charge_e": -0.92}, {"element": "Nb", "depth_ang": 1.53, "moved_outwards_ang": -0.21, "moved_sideways_ang": 0.25, "neighbours_ang": "1 O at 1.710, 1 O at 1.877, 1 O at 1.897, 1 O at 1.951", "bader_charge_e": 2.63}, {"element": "O", "depth_ang": 1.71, "moved_outwards_ang": 0.07, "moved_sideways_ang": 0.19, "neighbours_ang": "1 Nb at 1.877, 1 Nb at 2.026", "bader_charge_e": -1.19}, {"element": "O", "depth_ang": 2.22, "moved_outwards_ang": 0.03, "moved_sideways_ang": 0.23, "neighbours_ang": "2 Nb at 1.947, 1 Li at 1.972", "bader_charge_e": -1.24}], "structure": {"cell_ang": [[5.136, 0.0, 0.0], [2.568, 4.859, 0.0], [0.0, 0.0, 30.0]], "atoms_ang": ["O -0.547 -6.396 6.112", "Li 2.559 -2.380 10.796", "O 1.054 -3.920 11.042", "Nb 0.210 -6.466 7.644", "O 1.728 -7.554 7.825", "O 0.880 -4.770 8.336", "Li 0.077 -10.344 8.848", "O -1.035 -6.941 8.995", "Nb 2.606 1.410 9.488", "O 3.569 -4.272 10.004", "O 1.932 -6.539 10.454", "Li 5.136 -1.015 14.988", "O 3.565 -2.572 15.327", "Nb 2.566 -5.228 11.696", "O 4.219 -6.018 12.128", "O 3.231 -3.442 12.582", "Li 2.568 -8.982 12.870", "O 1.571 -5.680 13.209", "Nb 5.136 2.716 13.792", "O 6.054 -2.917 14.249", "O 4.483 -5.196 14.722", "Li 7.797 0.343 19.109", "O 6.160 -1.236 19.587", "Nb 5.136 -3.895 15.910", "O 6.787 -4.669 16.367", "O 5.790 -2.087 16.840", "Li 5.136 -7.625 17.106", "O 4.143 -4.339 17.430", "Nb 7.741 4.069 18.078", "O 8.643 -1.553 18.547", "O 7.041 -3.850 18.894", "Li 8.766 1.826 23.042", "O 7.100 1.103 23.303", "Nb 7.790 -2.609 20.146", "O 9.455 -3.422 20.383", "O 7.974 -1.061 21.411", "Li 6.520 -6.762 22.768", "O 7.327 -3.690 21.693", "Nb 9.023 4.925 21.998", "O 10.772 -1.272 22.908"]}}, "slab_in_the_wider_cell_r2SCAN": {"cell": "5.50 × 9.11 Å at 94°", "sort": "a stepped cut, which shares the atoms otherwise between the sides", "slab_gap_eV": 3.16, "ionisation_energy_of_the_highest_filled_level_which_may_be_a_surface_state_eV": {"upper_face": 7.72, "lower_face": 6.74}, "outermost_atoms_of_the_upper_face": [{"element": "O", "depth_ang": 0.0, "neighbours_ang": "1 Nb at 1.703", "bader_charge_e": -0.9}, {"element": "O", "depth_ang": 0.91, "neighbours_ang": "1 Nb at 1.890, 1 Li at 1.936, 1 Nb at 2.092", "bader_charge_e": -1.25}, {"element": "O", "depth_ang": 1.07, "neighbours_ang": "1 Nb at 1.899, 1 Li at 1.996, 1 Nb at 2.041", "bader_charge_e": -1.24}, {"element": "Li", "depth_ang": 1.09, "neighbours_ang": "1 O at 1.936, 2 O at 1.997, 1 O at 2.154", "bader_charge_e": 0.91}, {"element": "Nb", "depth_ang": 1.35, "neighbours_ang": "1 O at 1.703, 1 O at 1.930, 1 O at 2.025, 1 O at 2.041, 1 O at 2.092", "bader_charge_e": 2.73}], "outermost_atoms_of_the_lower_face": [{"element": "Li", "depth_ang": 0.0, "neighbours_ang": "1 O at 1.891, 1 O at 1.952, 1 O at 2.204", "bader_charge_e": 0.92}, {"element": "O", "depth_ang": 0.1, "neighbours_ang": "1 Nb at 1.804, 1 Li at 1.898, 1 Li at 2.204", "bader_charge_e": -1.2}, {"element": "O", "depth_ang": 0.45, "neighbours_ang": "1 Nb at 1.772, 1 Li at 1.952", "bader_charge_e": -1.13}, {"element": "O", "depth_ang": 0.65, "neighbours_ang": "1 Nb at 1.813, 1 Li at 1.891, 1 Li at 1.957", "bader_charge_e": -1.25}, {"element": "Li", "depth_ang": 0.8, "neighbours_ang": "1 O at 1.898, 1 O at 1.957, 1 O at 2.037, 1 O at 2.071", "bader_charge_e": 0.9}], "structure": {"cell_ang": [[2.568, -4.859, 0.0], [7.704, 4.859, 0.0], [0.0, 0.0, 30.0]], "atoms_ang": ["Nb 2.549 -5.221 9.558", "Nb 7.671 -5.285 9.490", "O 4.195 -6.040 9.908", "O 9.363 -5.962 10.057", "O 0.903 -3.134 6.283", "O 5.478 -5.505 6.479", "Li -0.307 -10.709 6.632", "Li 5.224 -7.263 5.829", "O -2.875 -7.614 5.931", "O 6.651 -5.656 11.037", "Nb 2.425 0.910 7.273", "Nb 7.580 1.487 7.707", "O 3.249 -4.224 7.922", "O 8.742 -4.597 7.588", "O 1.717 -6.559 8.349", "O 7.148 -6.695 8.469", "Li 2.773 -2.442 8.796", "Li 7.545 -2.345 8.840", "O 0.948 -3.911 9.118", "O 6.360 -3.914 8.698", "Nb 5.136 -3.895 13.792", "Nb 10.273 -3.895 13.792", "O 6.787 -4.669 14.249", "O 11.923 -4.669 14.249", "O 3.214 -3.466 10.507", "O 8.348 -3.397 10.422", "Li 2.502 -9.032 10.819", "Li 7.718 -8.949 10.760", "O 1.592 -5.694 11.099", "O 9.276 -4.323 15.327", "Nb 5.137 2.721 11.677", "Nb 10.265 2.735 11.703", "O 6.046 -2.919 12.116", "O 11.190 -2.907 12.114", "O 4.477 -5.195 12.569", "O 9.618 -5.196 12.597", "Li 5.136 -1.015 12.870", "Li 10.273 -1.015 12.870", "O 3.565 -2.572 13.209", "O 8.702 -2.572 13.209", "Nb 7.709 -2.575 18.106", "Nb 12.837 -2.494 18.010", "O 9.379 -3.345 18.507", "O 14.472 -3.292 18.496", "O 5.790 -2.087 14.722", "O 10.926 -2.087 14.722", "Li 5.136 -7.625 14.988", "Li 10.273 -7.625 14.988", "O 4.139 -4.323 15.327", "O 11.881 -2.995 19.640", "Nb 7.704 4.073 15.910", "Nb 12.841 4.073 15.910", "O 8.622 -1.560 16.367", "O 13.758 -1.560 16.367", "O 7.051 -3.838 16.840", "O 12.187 -3.838 16.840", "Li 7.704 0.343 17.106", "Li 12.841 0.343 17.106", "O 6.131 -1.243 17.401", "O 11.269 -1.234 17.438", "Nb 8.507 -2.071 22.579", "Nb 15.510 -0.795 21.954", "O 9.511 -1.785 23.924", "O 16.761 -1.735 23.014", "O 8.332 -0.757 18.929", "O 13.463 -0.795 18.988", "Li 7.682 -6.316 19.026", "Li 12.713 -6.329 19.376", "O 6.653 -3.015 19.529", "O 15.555 0.876 22.855", "Nb 10.088 5.412 20.192", "Nb 15.566 5.488 20.159", "O 11.103 -0.225 20.405", "O 16.272 -0.345 20.375", "O 9.608 -2.718 21.132", "O 14.858 -2.684 21.373", "Li 10.385 2.619 21.185", "Li 13.602 1.289 22.833", "O 8.397 -0.252 21.695", "O 13.548 -0.383 21.742"]}}, "notes_on_the_results": {"doubts": ["The narrow slab's relaxation reaches its held middle, whose bonds changed by up to 3.4% and whose forces reach 0.9 eV/Å. So a thicker slab may give a lower work.", "Atoms over 2 Å below the narrow slab's faces moved by up to 1.9 Å, which in a metastable crystal may begin another phase. Part of the gain would then be the crystal's, and grow with the slab's thickness.", "The wider slab's relaxation reaches its held middle, whose bonds changed by up to 3.7% and whose forces reach 1.3 eV/Å. So a thicker slab may give a lower work."]}, "run_times": ["r²SCAN relaxation of the crystal, in VASP (10 atoms): 653 s on 32 vCPUs (AMD EPYC).", "a search of cuts and their faces on the learned potential PET-MAD (40 atoms): 869 s on 16 vCPUs (Intel Xeon).", "r²SCAN relaxation of a slab, in VASP, 14 runs (40 to 80 atoms): 1,340 to 15,701 s each on 32 vCPUs (AMD EPYC, Intel Xeon).", "r²SCAN relaxation of a slab, from a shake, in VASP, 2 runs (40 to 80 atoms): 1,264 to 6,078 s each on 32 vCPUs (AMD EPYC, Intel Xeon).", "r²SCAN single point of a slab, in VASP, 12 runs (40 to 80 atoms): 390 to 3,871 s each on 32 vCPUs (AMD EPYC, Intel Xeon).", "r²SCAN single point of the closed cell, in VASP, 2 runs (40 atoms): 130 to 232 s each on 32 vCPUs (AMD EPYC, Intel Xeon).", "r²SCAN single point of a partly opened cut, in VASP, 11 runs (40 atoms): 223 to 750 s each on 32 vCPUs (AMD EPYC, Intel Xeon).", "PBEsol relaxation of the crystal, in VASP (10 atoms): 86 s on 32 vCPUs (AMD EPYC).", "PBEsol single point of the closed cell, in VASP (40 atoms): 160 s on 32 vCPUs (AMD EPYC).", "PBEsol single point of a slab, in VASP, 4 runs (40 to 80 atoms): 507 to 1,914 s each on 32 vCPUs (AMD EPYC, Intel Xeon).", "PBEsol single point of a partly opened cut, in VASP (40 atoms): 304 s on 32 vCPUs (AMD EPYC).", "r²SCAN+rVV10 single point of the closed cell, in VASP (40 atoms): 192 s on 32 vCPUs (AMD EPYC).", "r²SCAN+rVV10 single point of a slab, in VASP, 4 runs (40 to 80 atoms): 1,152 to 3,550 s each on 32 vCPUs (AMD EPYC, Intel Xeon).", "r²SCAN+rVV10 single point of a partly opened cut, in VASP (40 atoms): 312 s on 32 vCPUs (AMD EPYC).", "HSE06 single point of the closed cell, in VASP (40 atoms): 3,004 s on 32 vCPUs (AMD EPYC).", "HSE06 single point of a slab, in VASP, 3 runs (40 to 80 atoms): 3,660 to 13,840 s each on 32 vCPUs (AMD EPYC, Intel Xeon).", "a search of faces in a wider cell on the learned potential PET-MAD, 8 runs (80 atoms): 3,184 to 10,024 s each on 16 vCPUs (AMD EPYC, Intel Xeon).", "r²SCAN phonons and stiffness of the unstrained crystal, in VASP (20 atoms): 1,820 s on 32 vCPUs (AMD EPYC)."]}